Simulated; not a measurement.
{"material": "Pmmn Ag₃Sn(100) on Cmc2₁ BaZnF₄(110)", "family": "metals on semiconductors and insulators", "design": {"substrate": "BaZnF4", "film": "Ag3Sn", "fit": 1}, "method": "One abrupt interface between two stoichiometric slabs in vacuum, at 0 K, with the film strained to the substrate. Indices are on the axes of each space group's standard setting. Each crystal was relaxed beforehand in r²SCAN+rVV10 in VASP. The learned potential PET-MAD ranked its faces and endings, and with D3 chose the arrangement, and but for magnetic metals and some other magnets set the film's thinning and inner displacements and each slab's far face, which DFT holds as they are. r²SCAN+rVV10 in our DFT code (PAW, 480 eV, dipole correction) relaxed up to 6 Å on each side of the interface, and the same atoms of each slab alone, for up to three pairs of endings. The values are those of the pair with the highest work of separation less the cost of its two cuts, which is the potential's less what the bare slabs gain in DFT. Band edges are those of the unstrained bulk crystals in HSE06, plus any spin–orbit shift from r²SCAN in VASP, lined up by the atoms' potentials in each slab's middle, and followed to the interface along any field there.", "check_against_measurements": {"summary": "The barriers were compared with published measurements on 249 pairs, whatever face was measured and with a pair's two barriers related by its measured gap, and were 0.45 eV off for electrons and 0.53 for holes (root mean square), with the largest misses on wide gaps. Their differences between two substrates under one metal beat predicting none, though for electrons only narrowly without the gaps of over 5 eV, but those between two metals on one substrate didn't: they were 0.44 eV off against 0.38, though 70% of those measured at 0.2 eV or more had the right sign. The works were compared with those of 62 pairs, mostly from liquid drops on ceramics or glass and then raised by 28% (the median by which the solid metals' calculated surface energies exceed their liquids' measured surface tensions), and were 0.76 J/m² too high on average, most of all on nitrides, SiC and diamond, and their differences were worse than predicting none (1.04 against 0.54 J/m²). The dipole is unchecked. Where two metals' barriers were calculated to differ by 0.65 eV or more, the measured difference was typically a third of that, so a ranking of metals is the calculation's, and may not hold in real contacts. The 25 electron barriers that were calculated at 0.6 eV or less, with 1.5 eV or more for holes, were 0.5 eV too low on average. About a fifth of the library was added after this comparison: most of its magnets, ordered alloys and semimetals, every crystal of over 24 atoms, and those with Pr, Nd or a noble gas. Eleven electron barriers with those metals, seven of them Cr's, were then 0.77 eV off, or 0.43 without Cr on BN, which was 2.2 eV too low. Three more were stopped unfinished.", "properties": {"electron barrier": {"bar": "missed, with an error in a change of substrate of 0.63 eV, against a bar of 0.40 and 1.31 for predicting no change", "least_change_taken_as_resolved": "0.65 eV"}, "hole barrier": {"bar": "missed, with an error in a change of substrate of 0.80 eV, against a bar of 0.40 and 1.71 for predicting no change", "least_change_taken_as_resolved": "0.8 eV"}}, "failed": {"a barrier's change between two metals on one substrate": "an error of 0.44 eV, against a bar of 0.40 and 0.38 for predicting no change", "work of separation": "an error in a change of 1.04 J/m², against a bar of 0.45 and 0.54 for predicting no change"}}, "warnings": ["Nothing tests how far the two crystals would react in time, or whether this interface could be grown. Other faces, endings or oxygen contents can give very different values."], "caution": "Some of these results are doubtful; see the notes after them.", "substrate": {"formula": "BaZnF4", "space_group": "Cmc2_1", "lattice_lengths_A": [4.213, 14.326, 5.765], "face": "(110)", "cells_in_the_ending": 1, "outer_planes_before_relaxing": "F, Zn at 0.5 Å, F₂ at 0.9 Å, BaF at 1.7 Å (the cut goes through a plane of ZnF₂, and leaves it partly filled, with F)", "on_the_relaxed_bare_face": "each element's outermost atom lies at a depth of 0.0 Å for F, 0.7 Å for Zn and 1.6 Å for Ba", "hse06_gap_eV": 7.17, "r2scan_rvv10_gap_without_spin_orbit_coupling_eV": 5.39, "spin_orbit_coupling_included": true, "bare_ionisation_energy_eV": 8.86, "bare_electron_affinity_eV": 1.69}, "film": {"formula": "Ag3Sn", "space_group": "Pmmn", "lattice_lengths_A": [4.764, 6.022, 5.165], "face": "(100)", "cells_in_the_ending": 1, "outer_planes_before_relaxing": "Ag₃Sn, Ag₃Sn at 2.4 Å", "on_the_relaxed_bare_face": "each element's outermost atom lies at a depth of 0.0 Å for Sn and 0.1 Å for Ag", "note": "The lattice lengths are the unstrained crystal's, and the bare levels the strained film's.", "bare_work_function_eV": 4.53}, "fit": "3 cells of Ag₃Sn(100) on 2 of BaZnF₄(110), with [010] along [001], in 86.1 Å² and 180 atoms; the film is strained by −3.6% and −4.3% in the plane and +5.3% along its normal", "values": {"electron_barrier_eV": 2.83, "hole_barrier_eV": 4.33, "work_of_separation_J_per_m2": 0.42, "shortest_distance_across_A": 2.19, "interface_dipole_eV": 0.0}, "standard_errors": {}, "definitions": {"electron_barrier_eV": "The substrate's conduction edge less the Fermi level.", "hole_barrier_eV": "The Fermi level less the substrate's valence edge.", "work_of_separation_J_per_m2": "The energy to part the interface into two relaxed slabs, with the film still strained.", "shortest_distance_across_A": "The shortest distance between an atom of the substrate and one of the film.", "interface_dipole_eV": "How far joining raises the film's levels against the substrate's, from where a common vacuum level puts them."}, "search": ["the learned potential PET-MAD, with D3's dispersion, relaxed 64 placings of 2 pairs of endings, and has a work of separation of 0.48 J/m² for this one", "BaZnF₄ ends, before relaxing and in one cell of its face, in F, Zn at 0.5 Å, F₂ at 0.9 Å, BaF at 1.7 Å (the cut goes through a plane of ZnF₂, and leaves it partly filled, with F)", "Ag₃Sn ends, before relaxing and in one cell of its face, in Ag₃Sn, Ag₃Sn at 2.4 Å"], "other_endings": ["in the same DFT with BaZnF₄ ending in BaF, F₂ at 1.0 Å, ZnF at 1.5 Å, ZnF at 1.9 Å, which ranks 0.10 J/m² behind: electron barrier 2.60 eV, hole barrier 4.57 eV, dipole +1.48 eV and work of separation 0.39 J/m², with a bare ionisation energy of 7.61 eV for BaZnF₄ and Sn–F nearest across (its joined cell's furthest atom, of F, moved 0.62 Å)"], "bonding": "shortest distance across 2.19 Å (Sn–F, the film's atom first); contacts within 1.17 times their covalent radii and 0.7 Å of both atoms' shortest: Sn–F 1.2 per nm² at 2.19 Å, Ag–Zn 4.6 per nm² at 2.70–2.99 Å, Ag–Ba 3.5 per nm² at 3.75–4.10 Å", "structure": {"cell_A": [[5.765, 0.0, 0.0], [0.0, 14.933, 0.0], [0.0, 0.0, 46.08]], "symbols": "F Zn F F Ba F F Ba F F Zn F F Zn F F Ba F F Ba F F Zn F F Zn F F Ba F F Ba F F Zn F F Zn F F Ba F F Ba F F Zn F F Zn F F Ba F F Ba F F Zn F F Zn F F Ba F F Ba F F Zn F F Zn F F Ba F F Ba F F Zn F F Zn F F Ba F F Ba F F Zn F F Zn F F Ba F F Ba F F Zn F F Zn F F Ba F F Ba F F Zn F Ag Ag Ag Sn Ag Ag Ag Sn Ag Ag Ag Sn Ag Ag Ag Sn Ag Ag Ag Sn Ag Ag Ag Sn Ag Ag Ag Sn Ag Ag Ag Sn Ag Ag Ag Sn Ag Ag Ag Sn Ag Ag Ag Sn Ag Ag Ag Sn Ag Ag Ag Sn Ag Ag Ag Sn Ag Ag Ag Sn", "substrate_atoms": 120, "positions_from_the_learned_potential_A": [[2.77, 2.72, 6.63], [2.82, 1.02, 7.35], [4.24, 7.26, 7.46], [1.52, 7.12, 7.51], [2.99, 4.8, 8.21], [5.36, 3.62, 8.72], [2.65, 1.68, 9.24], [5.76, 0.74, 9.43], [4.38, 6.07, 10.07], [1.37, 5.63, 10.09], [5.55, 4.51, 10.51], [3.63, 3.75, 10.83], [0.82, 2.93, 11.09], [2.68, 2.1, 11.31], [4.24, 0.97, 11.58], [1.48, 0.55, 11.68], [2.86, 5.9, 12.32], [5.52, 4.96, 12.62], [2.64, 2.84, 13.25], [5.75, 1.91, 13.52], [4.36, 7.25, 14.15], [1.35, 6.86, 14.26], [5.56, 5.72, 14.59], [3.7, 4.88, 14.84], [0.81, 4.11, 15.07], [2.67, 3.27, 15.32], [4.24, 2.13, 15.65], [1.48, 1.74, 15.76], [2.87, 7.08, 16.39], [5.52, 6.15, 16.66], [2.64, 4.03, 17.29], [5.75, 3.1, 17.56], [4.36, 0.97, 18.19], [1.35, 0.58, 18.3], [5.56, 6.91, 18.64], [3.7, 6.07, 18.88], [0.81, 5.3, 19.11], [2.67, 4.45, 19.36], [4.24, 3.32, 19.69], [1.48, 2.93, 19.81], [2.87, 0.8, 20.43], [5.52, 7.34, 20.71], [2.64, 5.21, 21.33], [5.72, 4.3, 21.59], [4.35, 2.15, 22.34], [1.34, 1.72, 22.43], [5.53, 0.61, 22.59], [3.75, 7.26, 22.94], [0.76, 6.47, 23.09], [2.65, 5.67, 23.42], [4.2, 4.52, 23.79], [1.44, 4.13, 23.82], [2.8, 2.03, 24.62], [5.22, 0.97, 25.2], [2.46, 6.52, 25.24], [5.74, 5.5, 25.6], [4.24, 3.32, 26.45], [1.19, 3.28, 26.42], [5.61, 1.96, 26.9], [1.58, 0.57, 26.66], [2.77, 10.19, 6.63], [2.82, 8.49, 7.35], [4.24, 14.73, 7.46], [1.52, 14.58, 7.51], [2.99, 12.27, 8.21], [5.36, 11.09, 8.72], [2.65, 9.15, 9.24], [5.76, 8.21, 9.43], [4.38, 13.54, 10.07], [1.37, 13.09, 10.09], [5.55, 11.97, 10.51], [3.63, 11.22, 10.83], [0.82, 10.4, 11.09], [2.68, 9.57, 11.31], [4.24, 8.44, 11.58], [1.48, 8.02, 11.68], [2.86, 13.37, 12.32], [5.52, 12.43, 12.62], [2.64, 10.3, 13.25], [5.75, 9.38, 13.52], [4.36, 14.71, 14.15], [1.35, 14.33, 14.26], [5.56, 13.19, 14.59], [3.7, 12.35, 14.84], [0.81, 11.58, 15.07], [2.67, 10.73, 15.32], [4.24, 9.6, 15.65], [1.48, 9.21, 15.76], [2.87, 14.55, 16.39], [5.52, 13.62, 16.66], [2.64, 11.49, 17.29], [5.75, 10.57, 17.56], [4.36, 8.44, 18.19], [1.35, 8.05, 18.3], [5.56, 14.38, 18.64], [3.7, 13.53, 18.88], [0.81, 12.77, 19.11], [2.67, 11.92, 19.36], [4.24, 10.79, 19.69], [1.48, 10.4, 19.81], [2.87, 8.27, 20.43], [5.52, 14.81, 20.71], [2.64, 12.68, 21.33], [0.02, 11.75, 21.59], [4.4, 9.61, 22.21], [1.4, 9.26, 22.37], [5.6, 8.11, 22.61], [3.76, 14.66, 22.92], [0.83, 14.04, 23.28], [2.71, 13.06, 23.45], [4.29, 11.89, 23.72], [1.44, 11.61, 23.97], [2.96, 9.47, 24.44], [5.69, 8.61, 24.74], [2.96, 13.63, 25.32], [5.61, 13.16, 25.61], [4.58, 10.74, 26.31], [1.64, 10.13, 26.6], [5.68, 9.23, 26.65], [4.94, 7.54, 27.11], [5.0, 5.46, 39.26], [0.68, 2.98, 39.2], [3.56, 2.99, 39.2], [2.12, 5.46, 39.45], [2.12, 2.17, 36.76], [0.7, 4.67, 36.77], [3.53, 4.67, 36.77], [5.0, 2.2, 36.72], [5.01, 5.47, 34.24], [0.67, 3.01, 34.24], [3.57, 3.01, 34.24], [2.12, 5.48, 34.24], [2.14, 2.18, 31.7], [0.7, 4.65, 31.75], [3.54, 4.66, 31.72], [4.99, 2.19, 31.72], [5.03, 5.45, 29.34], [0.73, 2.97, 29.28], [3.6, 2.98, 29.05], [2.14, 5.49, 29.15], [5.0, 0.48, 39.26], [0.68, 12.94, 39.2], [3.56, 12.94, 39.2], [2.12, 0.48, 39.45], [2.12, 12.13, 36.76], [0.7, 14.63, 36.77], [3.53, 14.63, 36.77], [5.0, 12.15, 36.72], [5.01, 0.49, 34.24], [0.67, 12.96, 34.24], [3.57, 12.97, 34.24], [2.12, 0.51, 34.24], [2.12, 12.17, 31.76], [0.7, 14.66, 31.71], [3.55, 14.65, 31.72], [4.99, 12.18, 31.72], [5.01, 0.52, 29.11], [0.69, 12.99, 29.29], [3.55, 12.99, 29.23], [2.13, 0.48, 28.73], [5.0, 10.44, 39.26], [0.68, 7.96, 39.2], [3.56, 7.96, 39.2], [2.12, 10.44, 39.45], [2.12, 7.15, 36.76], [0.7, 9.65, 36.77], [3.53, 9.65, 36.77], [5.0, 7.18, 36.72], [5.01, 10.45, 34.24], [0.67, 7.99, 34.24], [3.57, 7.99, 34.24], [2.12, 10.46, 34.24], [2.12, 7.16, 31.76], [0.7, 9.69, 31.76], [3.54, 9.68, 31.75], [5.0, 7.19, 31.75], [5.0, 10.5, 29.24], [0.71, 8.04, 29.35], [3.55, 8.03, 29.29], [2.11, 10.49, 28.85]], "relaxed_positions_A": [[2.77, 2.72, 6.63], [2.82, 1.02, 7.35], [4.24, 7.26, 7.46], [1.52, 7.12, 7.51], [2.99, 4.8, 8.21], [5.36, 3.62, 8.72], [2.65, 1.68, 9.24], [5.76, 0.74, 9.43], [4.38, 6.07, 10.07], [1.37, 5.63, 10.09], [5.55, 4.51, 10.51], [3.63, 3.75, 10.83], [0.82, 2.93, 11.09], [2.68, 2.1, 11.31], [4.24, 0.97, 11.58], [1.48, 0.55, 11.68], [2.86, 5.9, 12.32], [5.52, 4.96, 12.62], [2.64, 2.84, 13.25], [5.75, 1.91, 13.52], [4.36, 7.25, 14.15], [1.35, 6.86, 14.26], [5.56, 5.72, 14.59], [3.7, 4.88, 14.84], [0.81, 4.11, 15.07], [2.67, 3.27, 15.32], [4.24, 2.13, 15.65], [1.48, 1.74, 15.76], [2.87, 7.08, 16.39], [5.52, 6.15, 16.66], [2.64, 4.03, 17.29], [5.75, 3.1, 17.56], [4.36, 0.97, 18.19], [1.35, 0.58, 18.3], [5.56, 6.91, 18.64], [3.7, 6.07, 18.88], [0.81, 5.3, 19.11], [2.67, 4.45, 19.36], [4.24, 3.32, 19.69], [1.48, 2.93, 19.81], [2.87, 0.8, 20.43], [5.52, 7.34, 20.71], [2.64, 5.21, 21.33], [5.72, 4.3, 21.61], [4.34, 2.16, 22.31], [1.32, 1.72, 22.41], [5.51, 0.62, 22.65], [3.74, 7.27, 22.92], [0.74, 6.47, 23.07], [2.64, 5.68, 23.41], [4.2, 4.54, 23.78], [1.45, 4.12, 23.79], [2.78, 2.01, 24.6], [5.27, 0.99, 25.03], [2.41, 6.55, 25.2], [5.72, 5.5, 25.6], [4.26, 3.27, 26.39], [1.21, 3.29, 26.36], [5.65, 1.94, 26.84], [1.52, 0.57, 26.63], [2.77, 10.19, 6.63], [2.82, 8.49, 7.35], [4.24, 14.73, 7.46], [1.52, 14.58, 7.51], [2.99, 12.27, 8.21], [5.36, 11.09, 8.72], [2.65, 9.15, 9.24], [5.76, 8.21, 9.43], [4.38, 13.54, 10.07], [1.37, 13.09, 10.09], [5.55, 11.97, 10.51], [3.63, 11.22, 10.83], [0.82, 10.4, 11.09], [2.68, 9.57, 11.31], [4.24, 8.44, 11.58], [1.48, 8.02, 11.68], [2.86, 13.37, 12.32], [5.52, 12.43, 12.62], [2.64, 10.3, 13.25], [5.75, 9.38, 13.52], [4.36, 14.71, 14.15], [1.35, 14.33, 14.26], [5.56, 13.19, 14.59], [3.7, 12.35, 14.84], [0.81, 11.58, 15.07], [2.67, 10.73, 15.32], [4.24, 9.6, 15.65], [1.48, 9.21, 15.76], [2.87, 14.55, 16.39], [5.52, 13.62, 16.66], [2.64, 11.49, 17.29], [5.75, 10.57, 17.56], [4.36, 8.44, 18.19], [1.35, 8.05, 18.3], [5.56, 14.38, 18.64], [3.7, 13.53, 18.88], [0.81, 12.77, 19.11], [2.67, 11.92, 19.36], [4.24, 10.79, 19.69], [1.48, 10.4, 19.81], [2.87, 8.27, 20.43], [5.52, 14.81, 20.71], [2.64, 12.68, 21.33], [0.02, 11.75, 21.62], [4.39, 9.62, 22.2], [1.4, 9.27, 22.34], [5.6, 8.13, 22.64], [3.73, 14.67, 22.88], [0.82, 14.02, 23.25], [2.7, 13.07, 23.45], [4.28, 11.9, 23.7], [1.44, 11.61, 23.96], [2.94, 9.44, 24.46], [5.71, 8.65, 24.7], [2.97, 13.67, 25.31], [5.61, 13.15, 25.6], [4.54, 10.74, 26.25], [1.6, 10.13, 26.61], [5.64, 9.23, 26.68], [4.74, 7.57, 26.93], [5.03, 5.44, 39.22], [0.71, 2.97, 39.16], [3.58, 2.97, 39.16], [2.14, 5.44, 39.41], [2.15, 2.15, 36.72], [0.73, 4.66, 36.73], [3.56, 4.66, 36.73], [5.03, 2.18, 36.68], [5.03, 5.45, 34.2], [0.7, 2.99, 34.2], [3.59, 3.0, 34.2], [2.15, 5.47, 34.2], [2.16, 2.17, 31.66], [0.73, 4.64, 31.71], [3.57, 4.63, 31.68], [5.02, 2.16, 31.66], [5.05, 5.45, 29.3], [0.74, 2.97, 29.24], [3.61, 2.99, 29.02], [2.16, 5.49, 29.14], [5.03, 0.46, 39.22], [0.71, 12.92, 39.16], [3.58, 12.92, 39.16], [2.14, 0.46, 39.41], [2.15, 12.11, 36.72], [0.73, 14.61, 36.73], [3.56, 14.61, 36.73], [5.03, 12.14, 36.68], [5.03, 0.47, 34.2], [0.7, 12.95, 34.2], [3.59, 12.95, 34.2], [2.15, 0.49, 34.2], [2.14, 12.16, 31.72], [0.72, 14.64, 31.65], [3.58, 14.62, 31.66], [5.01, 12.16, 31.66], [5.01, 0.51, 29.05], [0.72, 12.98, 29.24], [3.59, 12.98, 29.16], [2.14, 0.47, 28.73], [5.03, 10.42, 39.22], [0.71, 7.94, 39.16], [3.58, 7.95, 39.16], [2.14, 10.42, 39.41], [2.15, 7.13, 36.72], [0.73, 9.63, 36.73], [3.56, 9.63, 36.73], [5.03, 7.16, 36.68], [5.03, 10.43, 34.2], [0.7, 7.97, 34.2], [3.59, 7.97, 34.2], [2.15, 10.44, 34.2], [2.15, 7.15, 31.71], [0.73, 9.67, 31.71], [3.56, 9.66, 31.69], [5.03, 7.18, 31.7], [5.04, 10.47, 29.2], [0.75, 8.04, 29.27], [3.59, 8.02, 29.21], [2.15, 10.52, 28.85]], "largest_force_eV_per_A": 0.058}, "notes_on_the_results": {"known_limit": "Against measurements of liquid metals on crystals with a gap, this method's works of separation did worse than predicting no change. They are those of ideal, clean faces, and can be many times the measured ones, above all on diamond, SiC and nitrides. Our DFT code often warns that a k-mesh, which is shifted off Γ, lacks the crystal's symmetry. For 107 bulk crystals with that warning, the HSE06 gaps were within 0.1 eV of VASP's. Its effect on the slabs is untested. ", "warnings": ["BaZnF₄'s bare levels, and so the dipole, are those of its partly filled plane, and may be far from a real surface's. So may the line-up, where the crystals hardly bond.", "The joined cell has rearranged, moving an atom of F in BaZnF₄ by 1.9 Å, and another search could end elsewhere."]}, "run_times": ["structure search with the learned potential PET-MAD and D3 (180 atoms): 526 s on 16 vCPUs (AMD EPYC).", "r²SCAN+rVV10 potentials and edges of a bulk crystal in our DFT code (12 atoms): 6 s on 16 vCPUs (AMD EPYC).", "HSE06 band edges of a bulk crystal in our DFT code (12 atoms): 31 s on 16 vCPUs (Intel Xeon).", "r²SCAN+rVV10 relaxation of a slab in our DFT code, 5 runs (60 to 180 atoms): 123 to 1,994 s each on 16 vCPUs (AMD EPYC, Intel Xeon).", "r²SCAN+rVV10 single point of a slab in our DFT code, 5 runs (60 to 180 atoms): 105 to 904 s each on 16 vCPUs (AMD EPYC, Intel Xeon)."]}